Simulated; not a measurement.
{"formula": "Cu3Cr4S8", "space_group": "R3m", "property": "orbital make-up of the electronic states", "method": {"name": "r²SCAN, with Löwdin's projections of the states", "program": "our DFT code", "known_error": "In our tests on 61 crystals, our DFT code and VASP agreed within 0.05 eV on a centre and 1 point on a share nine times in ten, but another choice of orbitals often changes a share by 10 to 60% of itself, and typically moves a centre by 0.1 eV, or by 0.3 for an early metal's d and 0.7 for a metal's p."}, "notes": ["Our DFT code projects the states on free atoms' orbitals, made orthogonal by Löwdin's method, and our own script averages over energy, so counts and shares are approximate.", "A shell's centre is the mean energy of the middle 80% of its filled states, over all its element's atoms, and its marks are the means around their 10% and 90% points. Its count includes its share of the bonds, so a formally empty shell has one too.", "Energies are from the Fermi level, and states are counted down to −12 eV, or −17 for Cr 3d and S 3p. A shell may have gaps between its marks, so its centre is a mean and needn't be a level. Weight in a distant band can pull a mark far out, and the centre too.", "Densities of states are of both spins, and are converged to about 5%, except beside narrow peaks and in dips. Those at the Fermi level are averaged over about 0.1 eV, so beside a steep edge they take in its tail.", "The rest of the states lies in shells that aren't named, such as most elements' outer s, or in no orbital, as between the atoms. Most metals' empty p shells aren't projected on, so their neighbours' counts and shares take in part of that weight.", "The remaining notes are on the crystal's structure and ground state.", "Without a U, r²SCAN can turn an insulating sulfide or selenide with moments into a metal, as r²SCAN did GaV₄S₈ in our tests, though most such metals had no gap in HSE06 either.", "r²SCAN can give a metal moments that are too large, or that the real one lacks, and can choose the wrong order."], "values": {"filled_shells": {"Cu 3d": {"electrons_per_atom": 9.6, "centre_eV": -2.28, "lower_mark_eV": -4.2, "upper_mark_eV": -1.0}, "Cr 3d": {"electrons_per_atom": 4.7, "centre_eV": -2.48, "lower_mark_eV": -5.8, "upper_mark_eV": -0.9}, "S 3p": {"electrons_per_atom": 4.7, "centre_eV": -3.66, "lower_mark_eV": -5.8, "upper_mark_eV": -1.0}}, "states_at_the_fermi_level_per_eV_per_atom": 0.35, "mean_states_per_eV_per_atom_in_ranges_from_the_fermi_level": {"−1.5 to 0 eV": 0.83, "−0.3 to 0 eV": 0.36, "0 to 0.3 eV": 0.22, "0 to 1.5 eV": 0.13}, "shares_at_the_fermi_level_percent": {"S 3p": 50, "Cu 3d": 26, "Cr 3d": 20, "the rest": 3}, "states_at_the_fermi_level_per_eV_per_atom_of_its_element": {"Cu 3d": 0.45, "Cr 3d": 0.26, "S 3p": 0.33}}, "structure": {"cell": {"a": 7.003, "c": 18.037}, "sites": [["Cu", "9b", 0.1654, 0.8346, 0], ["Cr", "3a", 0, 0, 0.8053], ["Cr", "9b", 0.1729, 0.8271, 0.1466], ["S", "3a", 0, 0, 0.0642], ["S", "3a", 0, 0, 0.5515], ["S", "9b", 0.1659, 0.8341, 0.3989], ["S", "9b", 0.1654, 0.8346, 0.8783]], "relaxed_in": "r²SCAN", "starting_structure": "a guess, made by putting other elements into another crystal's structure, and relaxing or resizing it with learned potentials"}, "ground_state": {"method": "r²SCAN", "program": "our DFT code", "energy_above_hull_meV_per_atom": 34, "magnetic_order": "ferromagnetic"}, "notes_on_the_results": {"notes": ["Within 1.5 eV of the Fermi level the density of states, per eV and atom and averaged over about 0.1 eV, is highest (1.45) at −1.30 eV. It stays above half of that from −2.53 to −0.73 eV, which reaches beyond those 1.5 eV. Unaveraged, it is under 0.002, as in a gap or a very light band, from about +0.27 to +0.87 eV."]}, "run_times": {"this_property": ["Our DFT code, r²SCAN single point with density of states (15 atoms, 6×6×6 k-mesh, 12×12×12 k-mesh for the density of states, spin-polarised): 2.3 min on 16 vCPUs (Intel Xeon)."]}}